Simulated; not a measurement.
{"property": "how strain changes a point defect's energies", "host": "wurtzite ZnO", "formula": "ZnO", "defect": "Cu on a site of Zn paired with a vacancy of Zn", "symbol": "Cu_Zn–v_Zn", "method": "Plane-wave PAW DFT, in a supercell of 300 sites with one k-point at Γ, Gaussian smearing of 0.01 eV and no symmetry, at 0 K and without vibrations, dispersion or spin–orbit coupling. Each charge starts from its own lowest site, structure and spin, which a search of many sites, rebonded shapes and random moves had found in r²SCAN and HSE06, without strain and with an older build. HSE06 relaxed the atoms to 0.005 eV/Å without strain, and to 0.01 at each strain of the series. DD-r²SCAN and r²SCAN each moved the atoms again, without strain. Each method has its own lattice and elastic constants, and its cutoff's middle is 510 eV in HSE06, 570 eV in DD-r²SCAN and 570 eV in r²SCAN. DD-r²SCAN is a dielectric-dependent global hybrid on r²SCAN, whose 23.1% of exact exchange is the inverse of r²SCAN's optical permittivity. Each relaxed cell was searched for lower electronic states, with an open shell's net spin held. A strained one starts from the unstrained structure and magnetic order, so another form may come lower under strain. Dipoles come from the stress less the perfect supercell's, averaged over the defect's own symmetry. Charged formation energies have Kumagai and Oba's correction, with r²SCAN's static permittivity and its slope in the strain. Their dipoles take the band edge's own slope, in place of the program's estimated offset.", "known_error": "Against measurements, and as a share of their mean size, HSE06 missed the volumes of 12 dopants in Si, Ge, GaAs and diamond by 20% on average, the pressure shifts of 16 levels in Si, Ge, GaAs and InP by 19%, and the traceless dipoles of 6 defects in Si and diamond by 26%, with every clear sign right. Most of those levels' shifts are largely the band's own. No other host was checked, and so no oxide or nitride.", "definitions": "Strain and stress are positive in tension. The conventional cell's a lies along x and its b in the plane of x and y, and tensors are listed as xx, yy, zz, yz, xz and xy. The elastic dipole is minus the formation energy's slope in the strain, with the atoms' chemical potentials fixed. The relaxation volume is that energy's slope in the pressure, where 1 Å³ is 6.24 meV/GPa. It's the crystal's change of volume at a fixed number of sites. An atom's listed neighbours are only its nearest, and may leave out bonds that are over about a tenth longer. So these volumes and the series leave out the new site that a vacancy's atom may take elsewhere, which its formation volume and enthalpy would include. A charged defect's values depend on where its electrons go, and have the Fermi level tied to the valence band's top unless they name the conduction band. Where a strain splits either edge, dipoles and slopes take its mean, while the series takes the highest valence state and the lowest conduction one. Under biaxial strain the crystal is a film on the named plane with a free face, and under uniaxial stress a bar along the named direction with free sides, both by linear elasticity. Slopes are for the printed orientation under each equivalent plane or direction. The series takes at each sign the one that lowers the energy most, as if the defect could turn. Each charge is oriented and turned by itself, so the difference of two charges' printed slopes needn't be a level's. The values hold only for the printed form and its copies under the host's symmetry. Any form on an unlike site or along an unlike bond (basal instead of along c, or the reverse) wasn't strained, though it can lie close in energy and have slopes of the other sign.", "notes": ["By the search it can also take the charge +1, at which it wasn't strained."], "host_crystal": {"space_group": "P6_3mc", "a_b_c_Å": {"HSE06": [3.249, 3.249, 5.221], "DD-r²SCAN": [3.226, 3.226, 5.176], "r²SCAN": [3.236, 3.236, 5.211]}, "volume_per_atom_Å3": {"HSE06": 11.94, "DD-r²SCAN": 11.66, "r²SCAN": 11.81}, "bulk_modulus_GPa": {"HSE06": 145, "DD-r²SCAN": 158, "r²SCAN": 150}, "elastic_constants_in_HSE06_GPa": {"C11": 213, "C12": 121, "C13": 105, "C33": 219, "C44": 43, "C66": 46}, "band_gap_eV": {"HSE06": 2.52, "DD-r²SCAN": 3.41, "r²SCAN": 1.26}, "gap_under_pressure_meV_per_GPa": {"HSE06": 16.1, "DD-r²SCAN": 15.4, "r²SCAN": 10.3}, "dipole_to_add_per_unit_charge_for_the_conduction_band_in_HSE06_eV": [1.6, 1.6, 3.6, 0.0, 0.0, 0.0]}, "states": [{"charge": 0, "net_spin_μB": 3, "structure_in_HSE06": {"point_group_within_0.04_Å": "1", "in_words": "One Cu has 4 O at 1.82 to 1.96 Å, and lies on a site of Zn, which in the perfect crystal has 4 neighbours at a mean 1.98 Å. A site of Zn, which in the perfect crystal has 4 neighbours at a mean 1.98 Å, is empty, with 4 O at 2.13 to 2.27 Å from its middle. The largest moments, in μB, are 0.99 on Cu, 0.83 on O, 0.42 on O and 0.20 on O.", "nearest_atoms_Å": ["Cu -0.80 -0.46 -1.29", "O -1.05 -0.59 0.51", "O -0.85 -2.25 -1.93", "O -2.38 0.40 -1.93", "O 0.78 0.44 -2.01", "O 2.54 -0.53 0.59", "O 0.78 0.48 3.49", "O 0.80 2.61 0.56"]}, "Bader_charges_and_volumes_in_HSE06": "Cu +1.37 e and 10.0 Å³; the perfect host's O -1.31 e and 13.4 Å³; the perfect host's Zn +1.31 e and 10.4 Å³", "elastic_dipole_eV": {"HSE06": [2.8, 1.3, 2.3, -0.1, -0.6, 1.2], "DD-r²SCAN": [2.6, 1.2, 1.9, -0.1, -0.6, 1.2], "r²SCAN": [-1.8, -1.8, -1.6, 0.0, 0.0, -0.1]}, "relaxation_volume_Å3": {"HSE06": 2.4, "DD-r²SCAN": 1.9, "r²SCAN": -1.8}, "slopes_of_the_formation_energy": {"meV_per_%_of_biaxial_strain": {"(0 0 1)": {"HSE06": -18, "DD-r²SCAN": -18, "r²SCAN": 20}}, "meV_per_%_of_strain_under_uniaxial_stress": {"[1 0 0], [1 1 0]": {"HSE06": -15, "DD-r²SCAN": -15, "r²SCAN": 6}, "[0 1 0]": {"HSE06": 15, "DD-r²SCAN": 15, "r²SCAN": 4}}}}, {"charge": -1, "net_spin_μB": 2, "structure_in_HSE06": {"point_group_within_0.04_Å": "m", "in_words": "One Cu has 4 O at 1.82 to 1.94 Å, and lies on a site of Zn, which in the perfect crystal has 4 neighbours at a mean 1.98 Å. A site of Zn, which in the perfect crystal has 4 neighbours at a mean 1.98 Å, is empty, with 4 O at 2.18 to 2.33 Å from its middle. The host's other largest moves are O by 0.34 Å and O by 0.33 Å. The largest moments, in μB, are 1.00 on Cu, 0.40 on O, 0.20 on O and 0.20 on O.", "nearest_atoms_Å": ["Cu 0.79 0.46 -1.29", "O 1.08 0.63 0.50", "O 0.85 2.25 -1.94", "O 2.38 -0.39 -1.94", "O -0.76 -0.44 -2.03", "O -2.58 0.58 0.58", "O -0.78 -2.52 0.58", "O -0.78 -0.45 3.62"]}, "Bader_charges_and_volumes_in_HSE06": "Cu +1.37 e and 10.0 Å³", "elastic_dipole_eV": {"HSE06": [0.8, -0.1, 0.7, 0.3, 0.5, 0.8], "DD-r²SCAN": [0.3, -0.6, -0.2, 0.3, 0.6, 0.7], "r²SCAN": [-1.6, -2.0, -1.1, 0.4, 0.7, 0.4]}, "relaxation_volume_Å3": {"HSE06": 0.5, "DD-r²SCAN": -0.2, "r²SCAN": -1.7}, "relaxation_volume_with_the_Fermi_level_at_the_conduction_band_Å3": {"HSE06": -2.1, "DD-r²SCAN": -2.7, "r²SCAN": -3.3}, "slopes_of_the_formation_energy": {"meV_per_%_of_biaxial_strain": {"(0 0 1)": {"HSE06": 0, "DD-r²SCAN": 1, "r²SCAN": 25}}, "meV_per_%_of_strain_under_uniaxial_stress": {"[1 0 0], [1 1 0]": {"HSE06": -6, "DD-r²SCAN": -6, "r²SCAN": 3}, "[0 1 0]": {"HSE06": 13, "DD-r²SCAN": 13, "r²SCAN": 13}}}}, {"charge": -2, "net_spin_μB": 1, "structure_in_HSE06": {"point_group_within_0.04_Å": "m", "in_words": "One Cu has 2 O at 1.82 to 1.93 Å and 2 O at 2.09 Å, and lies 0.20 Å from a site of Zn, which in the perfect crystal has 4 neighbours at a mean 1.98 Å. A site of Zn, which in the perfect crystal has 4 neighbours at a mean 1.98 Å, is empty, with 2 O at 2.19 Å and 2 O at 2.36 to 2.41 Å from its middle. The host's other largest moves are O by 0.43 Å and O by 0.37 Å. The largest moments, in μB, are 0.76 on Cu and 0.10 on O.", "nearest_atoms_Å": ["Cu 0.75 0.43 -1.24", "O 1.23 0.71 0.49", "O -0.75 -0.43 -2.11", "O 0.84 2.37 -2.01", "O 2.48 -0.46 -2.01", "O -2.53 0.62 0.52", "O -0.73 -2.50 0.52", "O -0.73 -0.42 3.60"]}, "Bader_charges_and_volumes_in_HSE06": "Cu +1.21 e and 11.2 Å³", "elastic_dipole_eV": {"HSE06": [1.3, 1.9, 1.7, 0.7, 1.2, -0.5], "DD-r²SCAN": [0.8, 1.4, 0.9, 0.8, 1.3, -0.5], "r²SCAN": [-1.0, -0.5, -0.6, 0.7, 1.2, -0.4]}, "relaxation_volume_Å3": {"HSE06": 1.8, "DD-r²SCAN": 1.0, "r²SCAN": -0.7}, "relaxation_volume_with_the_Fermi_level_at_the_conduction_band_Å3": {"HSE06": -3.4, "DD-r²SCAN": -3.9, "r²SCAN": -4.0}, "slopes_of_the_formation_energy": {"meV_per_%_of_biaxial_strain": {"(0 0 1)": {"HSE06": -16, "DD-r²SCAN": -13, "r²SCAN": 10}}, "meV_per_%_of_strain_under_uniaxial_stress": {"[1 0 0], [1 1 0]": {"HSE06": -1, "DD-r²SCAN": 1, "r²SCAN": 6}, "[0 1 0]": {"HSE06": -12, "DD-r²SCAN": -12, "r²SCAN": -5}}}}], "levels": [{"transition": "(0/-1)", "above_the_valence_band_eV": {"HSE06": 0.8, "DD-r²SCAN": 1.27, "r²SCAN": 0.25}, "growth_of_its_distance_from_the_valence_band_meV_per_GPa": {"HSE06": -12, "DD-r²SCAN": -13, "r²SCAN": 1}, "growth_of_its_distance_from_the_conduction_band_meV_per_GPa": {"HSE06": 28, "DD-r²SCAN": 29, "r²SCAN": 9}}, {"transition": "(-1/-2)", "above_the_valence_band_eV": {"HSE06": 1.17, "DD-r²SCAN": 1.59, "r²SCAN": 0.87}, "growth_of_its_distance_from_the_valence_band_meV_per_GPa": {"HSE06": 8, "DD-r²SCAN": 8, "r²SCAN": 6}, "growth_of_its_distance_from_the_conduction_band_meV_per_GPa": {"HSE06": 8, "DD-r²SCAN": 8, "r²SCAN": 4}}], "agreement_of_the_methods": "Each of the defect's volumes and slopes has 3 methods. Of the 16 that aren't close to zero, they differ on the sign of 7 (the volume of the charge 0, the biaxial slope for the charge 0 on (0 0 1), the uniaxial slope for the charge 0 on [1 0 0] and the volume of the charge -1, among others), and their range is a median 85% of the largest size. They differ on the order of the charges' volumes.", "series_in_HSE06": {"hydrostatic_pressure": {"volume_change_%": [-1.5, 0.0, 1.5], "pressure_GPa": [2.25, 0.0, -2.1], "band_gap_eV": [2.559, 2.524, 2.489], "charge_0": {"change_in_formation_energy_meV": [22, 0, -41], "mean_distance_from_Cu_to_its_4_nearest_O_Å": [1.888, 1.897, 1.905], "mean_distance_from_an_empty_site_of_Zn_to_its_neighbours_Å": [2.167, 2.214, 2.259]}, "charge_-1": {"change_in_formation_energy_meV": [-3, 0, -15], "mean_distance_from_Cu_to_its_4_nearest_O_Å": [1.888, 1.896, 1.904], "mean_distance_from_an_empty_site_of_Zn_to_its_neighbours_Å": [2.204, 2.249, 2.29]}, "charge_-2": {"change_in_formation_energy_meV": [13, 0, -31], "mean_distance_from_Cu_to_its_2_nearest_O_Å": [1.869, 1.878, 1.887], "mean_distance_from_an_empty_site_of_Zn_to_its_neighbours_Å": [2.244, 2.288, 2.33]}, "(0/-1)_above_the_valence_band_eV": [0.771, 0.797, 0.823], "(-1/-2)_above_the_valence_band_eV": [1.183, 1.167, 1.15]}, "biaxial_strain_on_(0 0 1)": {"strain_%": [-2.0, -1.0, 0.0, 1.0, 2.0], "stress_GPa": [-4.88, -2.39, 0.0, 2.27, 4.43], "volume_change_per_unit_strain": 1.04, "band_gap_eV": [2.508, 2.519, 2.524, 2.523, 2.516], "rise_of_the_valence_top_beyond_its_mean_slope_meV": [2, 1, 0, 1, 3], "charge_0": {"change_in_formation_energy_meV": [-25, 3, 0, -33, -93], "mean_distance_from_Cu_to_its_4_nearest_O_Å": [1.884, 1.89, 1.897, 1.904, 1.911], "mean_distance_from_an_empty_site_of_Zn_to_its_neighbours_Å": [2.141, 2.177, 2.214, 2.253, 2.293]}, "charge_-1": {"change_in_formation_energy_meV": [-60, -15, 0, -15, -59], "mean_distance_from_Cu_to_its_4_nearest_O_Å": [1.884, 1.89, 1.896, 1.903, 1.91], "mean_distance_from_an_empty_site_of_Zn_to_its_neighbours_Å": [2.173, 2.209, 2.249, 2.292, 2.329]}, "charge_-2": {"change_in_formation_energy_meV": [-24, 3, 0, -32, -88], "mean_distance_from_Cu_to_its_2_nearest_O_Å": [1.863, 1.87, 1.878, 1.887, 1.896], "mean_distance_from_an_empty_site_of_Zn_to_its_neighbours_Å": [2.212, 2.249, 2.288, 2.327, 2.361]}, "(0/-1)_above_the_valence_band_eV": [0.762, 0.779, 0.797, 0.815, 0.832], "(-1/-2)_above_the_valence_band_eV": [1.203, 1.185, 1.167, 1.15, 1.137]}, "uniaxial_stress_along_[1 0 0]_unless_another_is_named": {"strain_%": [-1.0, 0.0, 1.0], "stress_GPa": [-1.33, 0.0, 1.3], "volume_change_per_unit_strain": 0.29, "band_gap_eV": [2.506, 2.524, 2.507], "rise_of_the_valence_top_beyond_its_mean_slope_meV": [17, 0, 16], "charge_0": {"direction": ["[0 1 0]", null, "[1 0 0]"], "change_in_formation_energy_meV": [-18, 0, -21], "mean_distance_from_Cu_to_its_4_nearest_O_Å": [1.895, 1.897, 1.899], "mean_distance_from_an_empty_site_of_Zn_to_its_neighbours_Å": [2.202, 2.214, 2.222]}, "charge_-1": {"direction": ["[0 1 0]", null, "[1 0 0]"], "change_in_formation_energy_meV": [-33, 0, -29], "mean_distance_from_Cu_to_its_4_nearest_O_Å": [1.894, 1.896, 1.898], "mean_distance_from_an_empty_site_of_Zn_to_its_neighbours_Å": [2.239, 2.249, 2.261]}, "charge_-2": {"direction": ["[1 0 0]", null, "[0 1 0]"], "change_in_formation_energy_meV": [-36, 0, -49], "mean_distance_from_Cu_to_its_2_nearest_O_Å": [1.876, 1.878, 1.88], "mean_distance_from_an_empty_site_of_Zn_to_its_neighbours_Å": [2.278, 2.288, 2.302]}, "(0/-1)_above_the_valence_band_eV": [0.783, 0.797, 0.789], "(-1/-2)_above_the_valence_band_eV": [1.163, 1.167, 1.146]}}, "run_times": ["HSE06 relaxation and search for lower states of the perfect supercell, in the DFT code (300 atoms): 42 s on one H200.", "HSE06 relaxation and search for lower states, in the DFT code, 3 runs (299 atoms): 78 to 101 s each on one H200.", "HSE06 relaxations and searches for lower states under strain of the perfect supercell, in the DFT code, 4 runs (300 atoms): 83 to 149 s each on one H200.", "HSE06 relaxations and searches for lower states under strain, in the DFT code, 3 runs (299 atoms): 517 to 683 s each on one H200.", "DD-r²SCAN relaxation and search for lower states of the perfect supercell, in the DFT code (300 atoms): 66 s on one H200.", "DD-r²SCAN relaxation and search for lower states, in the DFT code, 3 runs (299 atoms): 112 to 142 s each on one H200.", "r²SCAN relaxation and search for lower states of the perfect supercell, in the DFT code (300 atoms): 86 s on 32 vCPUs (AMD EPYC).", "r²SCAN relaxation and search for lower states, in the DFT code, 3 runs (299 atoms): 371 to 499 s each on 32 vCPUs (AMD EPYC)."]}